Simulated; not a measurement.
{"formula": "Ca3EuTi4O12", "space_group": "Pm", "property": "magnetic ground state among collinear orders", "method": {"name": "r²SCAN", "program": "dft", "known_error": "On compounds whose moments are Eu's in our tests, it told rightly whether a magnet has a net moment or is an antiferromagnet in 40 of 65, gave a net moment to 25 of the 51 antiferromagnets, and gave moments to all 6 that have no magnetic order. Its competing phases and elements may have used any of our builds. Put on one zero, their energies agreed within 0.13 meV per atom in nine of ten, but about one magnetic run in fifty ended in another state."}, "notes": ["The moments are spins alone, and a site's is that within a sphere whose radius is about 0.4 of its atom's shortest bond.", "A label such as Ti2 counts that element's sites, in the structure's order.", "r²SCAN can make the volume of a compound of divalent Eu 5% too small.", "r²SCAN can choose the wrong magnetic order in a metal."], "caution": "Some of these results are doubtful; see the notes after them.", "values": {"magnetic_order": "antiferromagnetic", "kind_of_order_is_decided_in_this_method": false, "net_moment_μB_per_formula_unit": 0.0, "site_moments_μB": {"Eu": [6.45, -6.45], "Ti2": [0.04, -0.04]}, "list_of_orders": [{"order": "the ground state's order (spins opposed in all of the Eu–Eu pairs at 5.40 Å, none at 5.47 Å and all at 7.67 Å)", "energy_meV_per_magnetic_atom": -3.2}, {"order": "spins opposed in none of the Eu–Eu pairs at 5.40 Å, none at 5.47 Å and all at 7.67 Å", "energy_meV_per_magnetic_atom": -3.2}, {"order": "spins opposed in none of the Eu–Eu pairs at 5.40 Å, all at 5.47 Å and none at 7.67 Å", "energy_meV_per_magnetic_atom": -0.7}, {"order": "parallel spins", "energy_meV_per_magnetic_atom": 0}, {"order": "spins opposed in all of the Eu–Eu pairs at 5.40 Å, all at 5.47 Å and all at 7.67 Å", "energy_meV_per_magnetic_atom": 1.4}]}, "structure": {"cell": {"a": 5.398, "b": 7.667, "c": 5.468, "beta": 90.06}, "sites": [["Ca", "1a", 0, 0, 0], ["Ca", "1a", 0.4857, 0, 0.5041], ["Ca", "1b", 0.5014, 0.5, 0.5828], ["Eu", "1b", 0.9841, 0.5, 0.0796], ["Ti", "2c", 0.4918, 0.2474, 0.0425], ["Ti", "2c", 0.9926, 0.248, 0.5421], ["O", "1a", 0.5693, 0, 0.0653], ["O", "1a", 0.9181, 0, 0.5554], ["O", "1b", 0.0681, 0.5, 0.5345], ["O", "1b", 0.4282, 0.5, 0.0202], ["O", "2c", 0.2024, 0.2116, 0.2517], ["O", "2c", 0.28, 0.2086, 0.7547], ["O", "2c", 0.703, 0.2909, 0.3303], ["O", "2c", 0.7786, 0.2826, 0.8268]], "relaxed_in": "r²SCAN", "starting_structure": "a guess, made by putting other elements into another crystal's structure, and relaxing or resizing it with learned potentials"}, "ground_state": {"method": "r²SCAN", "program": "dft", "energy_above_hull_meV_per_atom": 0}, "notes_on_the_results": {"notes": ["By their coarse meshes of k-points, the list's energies can be several meV off.", "The magnetic order is undecided, since the lowest states are too close to rank with confidence. One of them has a net moment of 7.0 μB per formula unit, and the values are for another. Spins are opposed in all of the Eu–Eu pairs at 5.40 Å and in none at 5.47 Å. The spins form alternating (110) layers, 4.4 Å apart. The pairs that O bridges at over 140° are Eu–O–Eu at 5.40 Å (166°), all opposed; and Eu–O–Eu at 5.47 Å (161°), all parallel.", "This is the lowest state found from 13 collinear starts. The list's distances and energies, per Eu, are from rougher runs with fewer k-points, on the structure relaxed from parallel spins. With the full k-points, and relaxed only where that promised a gain, this state lies 3.5 meV per Eu below parallel spins. Relaxing this order promised next to no gain, so its structure is the one to which the parallel start relaxed. The list leaves out further states, from +0.3 up.", "r²SCAN puts europium's filled 4f states too high, which often closes a gap. In that functional the crystal's electrons nearly fill whole bands, so the real one may well be a semiconductor."]}}